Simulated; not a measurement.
{"material": "F-43m SiC(100) on Fm-3m LaAs(100)", "family": "junctions of semiconductors and insulators", "design": {"substrate": "LaAs", "film": "SiC", "fit": 1}, "method": "Our DFT code. r²SCAN+rVV10 with PAW at 480 eV and a dipole correction, on two stoichiometric slabs that meet at one interface, in vacuum. A metal's slab is about 12 Å thick, and another's about 18 to 22 Å, or less in the densest crystals. The learned potential PET-MAD, with D3, thins the strained film, relaxes each slab's far face, and searches the placings of a few stored endings. It moves a magnetic metal, and some other magnets, only as a whole, and those thin as a usual metal does. For up to three pairs of endings, DFT then relaxes up to 6 Å on each side of the interface, with the rest of the film rigid, and the same atoms of each slab alone. The values are those of the pair with the highest work of separation less the cost of its two cuts, which is the potential's less what the bare slabs gain in DFT. Band edges are the unstrained bulk crystals' in HSE06, plus spin–orbit shifts from r²SCAN in VASP where an element is as heavy as Cu (in a magnet, only with Se, Br, Te or I). They are lined up by the atoms' potentials in each slab's middle, and followed to the interface along any field there. Where a metal's carriers enter r²SCAN's own bands, they are read just behind the relaxed atoms. The crystals were relaxed once beforehand in VASP's r²SCAN+rVV10, and PET-MAD ranked their faces.", "check_against_measurements": {"summary": "The valence offsets were compared with published measurements on 103 pairs, whatever face was measured, and the conduction offsets on 40, many of them derived from measured gaps. They were 0.91 and 0.93 eV off (root mean square). Half of the valence offsets were within 0.38 eV, but 19 missed by over 1 eV, and the worst by 3.9 eV. Sorted afterwards, those with a face that is said to be made neutral by a partly filled plane, or with a warning of a field, did no better than predicting no change, and those with a gap of over 6 eV were about 1.2 eV off. The work and the dipole are unchecked. About a fifth of the library was added after this comparison: most of its magnets, ordered alloys and semimetals, every crystal of over 24 atoms, and those with Pr, Nd or a noble gas.", "properties": {"valence offset": {"bar": "missed, with a mean error in a change of 0.92 eV, against a bar of 0.35 and 1.76 for predicting no change", "least_change_taken_as_resolved": "0.95 eV"}, "conduction offset": {"bar": "missed, with a mean error in a change of 0.70 eV, against a bar of 0.35 and 1.42 for predicting no change", "least_change_taken_as_resolved": "0.95 eV"}}}, "known_limit": "Our DFT code often warns that a k-mesh, which is shifted off Γ, lacks the crystal's symmetry. For 107 bulk crystals with that warning, the HSE06 gaps were within 0.1 eV of VASP's. Its effect on the slabs is untested.", "no_result": "LaAs has no gap in HSE06 with spin–orbit coupling.", "run_times": ["structure search with the learned potential PET-MAD and D3 (52 atoms): 215 s on 16 vCPUs (AMD EPYC).", "r²SCAN+rVV10 potentials and edges of a bulk crystal in our DFT code, 2 runs (2 atoms): 5 to 6 s each on 16 vCPUs (AMD EPYC, Intel Xeon).", "HSE06 band edges of a bulk crystal in our DFT code, 2 runs (2 atoms): 5 to 8 s each on 16 vCPUs (AMD EPYC, Intel Xeon)."]}